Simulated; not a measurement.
{"series": "Defects on a site of S in zinc-blende ZnS, at the charge -1", "what_changes": "the guest", "about": "These values are gathered from the members' own records, and the series may have further members that aren't given here. A pair of members is compared in the methods that have both. The methods disagree on it if two put it in opposite orders, each by more than any stated margin, and it's otherwise too close to tell if one is within that margin. Signs are counted likewise. A percentage is null where the mean size is within the margin. Agreement between methods doesn't show that they're right.", "quantities": [{"quantity": "the relaxation volume with the Fermi level tied to the valence band's edge, in Å³", "methods_and_checks": ["Plane-wave PAW DFT, from supercells' stresses, with each method on its own lattice. Against measurements, and as a share of their mean size, HSE06 missed the volumes of 12 dopants in Si, Ge, GaAs and diamond by 20% on average, the pressure shifts of 16 levels in Si, Ge, GaAs and InP by 19%, and the traceless dipoles of 6 defects in Si and diamond by 26%, with every clear sign right. Most of those levels' shifts are largely the band's own. No other host was checked, and so no oxide or nitride."], "members": [{"member": "N on a site of S", "HSE06": -19.9, "DD-r²SCAN": -19.6, "r²SCAN": -19.6}, {"member": "P on a site of S", "HSE06": 2.3, "DD-r²SCAN": 1.9, "r²SCAN": 1.5}, {"member": "a vacancy of S", "HSE06": -23.0, "DD-r²SCAN": -23.7, "r²SCAN": -24.7}], "agreement": {"margin": 0.7, "all methods": {"on_each_member's_sign": {"agree": 3, "disagree": 0}, "on_each_pair's_order": {"agree": 3, "disagree": 0}}, "DD-r²SCAN against HSE06": {"on_each_member's_sign": {"agree": 3, "disagree": 0}, "on_each_pair's_order": {"agree": 3, "disagree": 0}, "mean_difference": -0.267, "mean_absolute_difference_as_percent_of_the_mean_size": 3.1, "mean_absolute_difference_in_changes_between_members_as_percent_of_their_mean_size": 4.0}, "r²SCAN against HSE06": {"on_each_member's_sign": {"agree": 3, "disagree": 0}, "on_each_pair's_order": {"agree": 3, "disagree": 0}, "mean_difference": -0.733, "mean_absolute_difference_as_percent_of_the_mean_size": 6.2, "mean_absolute_difference_in_changes_between_members_as_percent_of_their_mean_size": 7.9}}}]}